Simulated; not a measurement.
{"property": "ideal shear strength", "host": "Al3Sc", "host_structure": "L1₂", "load": "shear on (1 1 1) along [1 -1 0]", "series": ["Ideal strengths of L1₂ Al3Sc", "The ideal strength of L1₂ crystals in shear on (1 1 1) along [1 -1 0]"], "definition": "The crystal's (1 1 1) planes, whose normal is z, are sheared evenly towards [1 -1 0], which is x, with its atoms and the other five stresses relaxed. The ideal strength is the first peak of the true stress against the engineering strain, along a path that keeps the cell's periodicity and the symmetry that the load leaves. It is an upper bound for a crystal with no defects, and real ones usually fail far below it.", "method": "r²SCAN, PBEsol and RPBE each relaxed the crystal and followed its own path, in VASP 6.6.1 (a patched build), in a cell of 4 atoms with 2,662 k-points and Methfessel–Paxton smearing of 0.2 eV. All values are from plane waves to 600 eV and the PAW datasets Al and Sc_sv_GW. Stresses were corrected for the basis's Pulay stress. An optimiser of ours relaxed whatever the load's symmetry leaves free, until what was left should change the stress by about 1% or 0.02 GPa, though a point, even the peak, can be some 6% high where the crystal is about to give way. The highest point was then nudged, within that symmetry, and relaxed again more tightly. A fall of under 2% or 0.12 GPa isn't counted as a peak. The peak is the highest calculated point, so its strain can be off by half a step, and its stress can be about 2% low. The runs had no spin, and at the highest stress a start from parallel moments found no lower state. r²SCAN's path was tested near its highest stress, and further back if it was unstable there. The test took the phonons by finite displacements (Phonopy), at the 4 wavevectors of a supercell of 16 atoms with 240 k-points, and long waves in every direction from the elastic constants under that stress. It misses instabilities at other wavevectors, and any that has healed by that strain. Wavevectors are in the conventional cell's reciprocal vectors. There is no spin–orbit coupling, zero-point motion or temperature.", "known_errors": "On the cases calculated so far, the main method missed its check against published measurements, most of them taken from abstracts or at second hand: a crystal's lowest limit in shear differed from the stress at an indenter's first pop-in by 38% (1.9 GPa) at the median of 22 crystals, and was the higher in 12, and the order was right in 83% of the pairs whose measurements differ by over 30%. In a sample of cases, a finer k-mesh with less smearing moved most peaks by under 1%, but several metals' by up to 7%. Where a curve pauses, the mesh can also decide whether that pause counts as the first peak, and so change the value severalfold. Single points in a second code, our DFT code, on the same structures gave most peak stresses within 2%, and all over 1 GPa within 6%. A metal's first slope is less certain than its peak. ", "peak_stress_GPa": {"r2SCAN": 8.37, "PBEsol": 7.74, "RPBE": 6.82}, "agreement": "The methods span 1.55 GPa, or 20% of their mean size.", "strain_at_the_peak_percent": {"r2SCAN": 19.9, "PBEsol": 19.7, "RPBE": 20.0}, "how_the_path_ends": {"r2SCAN, PBEsol and RPBE": "The stress passes through a smooth peak."}, "earlier_instability": "In r²SCAN no tested phonon or long wave is clearly unstable at a strain of 17.5%, where the stress is 98% of its highest.", "peak_stress_over_modulus_under_this_load_r2SCAN": 0.099, "unstrained_crystal": {"space_group": "Pm-3m (221)", "conventional_cell_to_which_the_indices_refer": {"r2SCAN": {"a_ang": 4.083}, "PBEsol": {"a_ang": 4.073}, "RPBE": {"a_ang": 4.136}}, "modulus_under_this_load_from_the_elastic_constants_r2SCAN_GPa": 85, "the_same_from_a_parabola_through_the_path's_first_three_points_r2SCAN_GPa": 86, "structure_r2SCAN": {"cell_ang": [[2.887, 1.667, 2.357], [-2.887, 1.667, 2.357], [0.0, -3.334, 2.357]], "atoms_ang": ["Al -1.443 -0.833 2.357", "Al 1.443 -0.833 2.357", "Al 0.000 1.667 2.357", "Sc 0.000 0.000 0.000"]}}, "path_r2SCAN": {"columns": ["strain_percent", "stress_GPa", "energy_meV_per_atom", "volume_change_percent", "strain_along_z_percent", "the_Al–Sc_bond_that_stretches_most_ang"], "rows": ["0.0 | 0.0 | 0.0 | 0.0 | 0.0 | 2.887", "1.4 | 1.18 | 0.9 | 0.0 | 0.0 | 2.904", "3.5 | 2.88 | 5.4 | 0.1 | 0.1 | 2.932", "7.0 | 5.29 | 20.8 | 0.3 | 0.5 | 2.983", "10.5 | 6.83 | 43.7 | 0.8 | 1.2 | 3.046", "14.0 | 7.62 | 70.4 | 1.4 | 2.2 | 3.118", "17.5 | 8.16 | 99.7 | 2.1 | 3.2 | 3.196", "19.9 | 8.37 | 120.8 | 2.6 | 3.8 | 3.249", "21.0 | 8.37 | 130.4 | 2.8 | 4.1 | 3.273", "22.8 | 8.05 | 145.7 | 3.1 | 4.5 | 3.312", "24.5 | 6.81 | 159.9 | 3.3 | 4.7 | 3.352"]}, "tests_of_stability_r2SCAN": {"columns": ["strain_percent", "lowest_phonon", "stiffness_of_the_softest_long_wave_GPa"], "rows": ["17.5 | 3.83 THz at q = (0, 0.5, 0.5) | 9.2"]}, "path_PBEsol_strain_percent_and_stress_GPa": "0.0 0.0; 1.4 1.11; 3.5 2.7; 7.0 4.97; 10.5 6.43; 14.0 7.13; 17.5 7.6; 19.7 7.74; 21.0 7.72; 21.9 7.61; 22.8 7.3; 24.5 6.17", "path_RPBE_strain_percent_and_stress_GPa": "0.0 0.0; 1.4 1.0; 3.5 2.42; 7.0 4.43; 10.5 5.59; 14.0 6.22; 17.5 6.63; 20.0 6.82; 21.0 6.82; 22.8 6.58; 24.5 5.69", "at_the_highest_stress_r2SCAN": {"space_group": "P-1 (2)", "stresses_xx_yy_zz_yz_xz_xy_GPa_tension_positive": [0.0, 0.0, 0.0, 0.0, 8.37, 0.0], "bonds_in_the_cell_with_their_lengths_unstrained_and_here_ang": ["2 Al–Al: 2.89 to 3.25", "2 Al–Sc: 2.89 to 3.25", "2 Al–Al: 2.89 to 2.92", "2 Al–Sc: 2.89 to 2.92", "2 Al–Sc: 2.89 to 2.88", "2 Al–Al: 2.89 to 2.88", "2 Al–Al: 2.89 to 2.87", "2 more sets", "2 Al–Sc: 2.89 to 2.86", "2 Al–Sc: 2.89 to 2.80", "2 Al–Al: 2.89 to 2.80"], "structure": {"cell_ang": [[3.329, 1.531, 2.448], [-2.418, 1.531, 2.448], [0.496, -3.432, 2.448]], "atoms_ang": ["Al -0.961 -0.951 2.448", "Al 1.913 -0.951 2.448", "Al 0.456 1.531 2.448", "Sc 0.000 0.000 0.000"]}}, "run_times": ["r²SCAN relaxation of the crystal, in VASP (4 atoms): 341 s on 16 vCPUs (AMD EPYC).", "r²SCAN relaxations along the path, in VASP, 4 runs (4 atoms): 1,259 to 1,659 s each on 16 vCPUs (AMD EPYC, Intel Xeon).", "r²SCAN single point at the peak, and a trial of moments, in VASP (4 atoms): 938 s on 16 vCPUs (AMD EPYC).", "r²SCAN phonons and stiffness of the unstrained crystal, in VASP (32 atoms): 1,133 s on 32 vCPUs (AMD EPYC).", "r²SCAN phonons and stiffness of the strained crystal, in VASP (16 atoms): 5,600 s on 32 vCPUs (Intel Xeon).", "PBEsol relaxation of the crystal, in VASP (4 atoms): 27 s on 16 vCPUs (AMD EPYC).", "PBEsol relaxations along the path, in VASP, 2 runs (4 atoms): 1,284 to 1,285 s each on 16 vCPUs (AMD EPYC).", "RPBE relaxation of the crystal, in VASP (4 atoms): 42 s on 16 vCPUs (Intel Xeon).", "RPBE relaxations along the path, in VASP, 3 runs (4 atoms): 423 to 1,287 s each on 16 vCPUs (AMD EPYC, Intel Xeon)."]}